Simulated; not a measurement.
{"film": "amorphous InGaZnO₄ of low density (5.53 g/cm³)", "defect": "one added F", "series": "Added F atoms in amorphous InGaZnO₄ of low density (5.53 g/cm³), from site to site", "method": "Plane-wave PAW DFT in our DFT code, at the one k-point (¼, ¼, ¼) and at the film's own fixed lattice. r²SCAN found the structures, with the middle of a smooth cutoff at 330 eV in the searches and then at 540 eV. HSE06, DD-PBE0 and HISS are single points at those structures, at 510 eV. DD-PBE0 has 1/ε∞ = 0.292 of exact exchange, by the film's calculated ε∞, and HISS is a double range-separated hybrid. An even number of electrons was relaxed without spin, and then tested for a lower magnetic state in r²SCAN, but not in the hybrids. \"HSE06, relaxed\" is no single point, but has each structure converged again in HSE06. At each charge DFT relaxed starting structures about the site. Where a first round of those gave a form of the wanted sort, with an even number of electrons, a learned potential proposed more. The lowest form of that sort was taken, which needn't be the lowest in the cell. Where hops were searched, it then settled, step by step, into any lower minimum that it reaches with its charge kept, either over less than 0.2 eV or, if that minimum is no hop away, by a way no higher than its lowest hop. The film wasn't annealed about it. Only the ion F⁻ was searched, between the film's atoms or in the place of an O that it pushes out. The first starts lay within about 3.5 Å of the chosen O, and were followed wherever they relaxed to. A hop moves the defect by over 1.5 Å, or changes which anions are bonded to each other. It keeps its charge all the way, and in r²SCAN has a barrier back of at least 0.15 eV. Ways on which the charge leaves for a band weren't aimed at, and don't count. A move of under 2.5 Å counts only if the ion both loses a metal and gains one. Changing places with an O was hardly searched. A hop may only cross the void that it's in, and leaving that can take several times as much, so the lowest doesn't show how mobile it is. A hop's barrier is r²SCAN's highest saddle over the start, with no zero-point energy or correction for images. Where it has several, those within 0.1 eV of that one were tested too, and some lower ones, as where its prefactor is large. Its rate adds the waiting time over any of them that lengthens the wait by a quarter or more in some method. An untested one may still be the slowest. A rate is along that one way, and counts no time in any minimum but the start. A hop's end may fall further. A single hop may be undone, so these aren't the activation energies of diffusion. Climbing-image nudged elastic bands (NEBs) ran towards the likeliest neighbouring minima. A saddle was sought at each hump, and any that converged was relaxed down both sides, until saddles, or NEBs with no hump, joined the two ends, or a few rounds had run. The lowest hops found are given, with each sort of end in turn. Rates are from harmonic transition-state theory with quantum modes and no thermal expansion, times Skodje and Truhlar's tunnelling factor for a parabolic barrier. A prefactor is one saddle's rate divided by exp(−barrier/kT), so it includes the zero-point energy, which the barrier leaves out. Every method's rate has r²SCAN's prefactor, in which any other mode within 15 cm⁻¹ of zero counts as 15. The modes are the whole cell's, at the lower cutoff. Structures and charges are r²SCAN's. A way that was still unjoined after a few rounds of NEBs was dropped, unless those put it under every joined hop, in which case more were run. In, Ga and Zn count as bonded to O, F or N within 2.65, 2.35 and 2.5 Å, and to Cl within 0.35 more. Two anions are bonded within 2.1 Å, or 2.3 with Cl. A metal's count of O leaves out an added O₂. Its bond to O is broken or made if it passes that length by 0.15 Å on both sides.", "film's_making": "The film is modelled by 8 cubic, periodic and stoichiometric cells of 168 atoms, with no surface and no hydrogen of their own. A learned potential cooled each from a melt, at 10 K/ps from 1,900 to 700 K, in a swollen box that it then released, which left it less dense, with wider voids. r²SCAN relaxed the cells to zero pressure, though a cube keeps a shear stress of about 1 GPa, and aged them: it put a vacancy (neutral, and +2) or a proton at each O, or a hydride beside each metal atom, relaxed, undid that and relaxed again, and kept any form that was over 0.04 eV lower with no O–O or metal–metal bond. A wider search can still find lower ones. A sputtered or ALD film isn't made so, and its structure may differ.", "known_errors": "At 14 sites of seven such defects in two compositions, r²SCAN's search was repeated with about twice the starts and paths. Two, of F and Cl in an O's place, found lower starts and hadn't ended. Of the others' 14 lowest barriers, eight stayed within 0.05 eV, and six fell, by 3 to 23%, so a lower hop is often missed. Converged again in cells four times as large, in r²SCAN at the lower cutoff, 13 barriers moved by 0.06 eV (root mean square; 4% of their mean), and one of them by about 20%. Another, which moves 26 atoms, didn't converge there. At the same structures, 94 r²SCAN barriers, none of them O₂'s, differed in VASP by 0.05 eV (root mean square; 4% of their mean), and the oxide ion's by 9%. Against the RPA at the same structures, 131 barriers of F, Cl, N₂ and the oxide ion differed by 8% in r²SCAN, 4% in HSE06, 5% in DD-PBE0 and 14% in HISS (root mean squares, over their mean of 1.3 eV). These defects' prefactors weren't tested, and nor was the harmonic approximation.", "lab_check": "We know of no measured barrier or rate that is surely this defect's, so these values are unchecked.", "cell": {"atoms": "In24 Ga24 Zn24 O96", "side_Å": 13.19, "film's_density_g/cm³": 5.53}, "site": "cell 8, site 85, an O that was chosen at random, apart from its cell's others", "charges": [{"charge": "−1", "start": {"it_is": "a fluoride ion", "its_anions": [{"atom": "F", "its_metals_(and_how_many_O_each_has)": "In at 2.20 Å (4 O), In at 2.20 Å (5 O), Zn at 2.30 Å (4 O)", "Bader_charge_e": -0.8}]}, "search": "21 relaxations at neighbouring places, 27 NEBs and 25 saddles, some of which may be the same", "hops": [{"hop": "F moves to another place", "its_move_Å": 5.62, "its_metals": {"kept": "none", "lost": "In2Zn", "gained": "In2Ga"}, "saddles_on_the_way": 4, "film's_change": {"furthest_move": "F by 5.62 Å", "move_over_0.5_Å": "1 F, 1 In, 4 O and 2 Zn", "bonds_broken": "1 In–O and 1 Zn–O", "bonds_made": "1 In–O and 3 Zn–O"}, "saddle": {"its_unstable_mode_moves_most": "F", "its_anions": [{"atom": "F", "its_metals_(and_how_many_O_each_has)": "In at 2.24 Å (5 O), In at 2.38 Å (6 O), Zn at 2.47 Å (4 O)", "Bader_charge_e": -0.81}], "atoms_within_3.5_Å_of_the_moving_F_xyz": "F 0.00 0.00 0.00; In 0.01 1.78 1.36; In -1.25 -1.51 1.35; O 0.15 -0.07 2.44; Zn 1.06 -2.20 -0.32; O -0.89 -2.31 -0.56; O -1.26 2.36 -0.12; Zn -2.12 1.23 -1.30; O 1.02 -2.44 1.60; Ga 1.90 -0.97 2.35; O 1.69 2.72 0.42; O 2.19 -1.70 -1.75; O -2.07 -0.03 -2.72; Zn -1.58 -1.95 -2.35", "imaginary_wavenumber_cm⁻¹": 85}, "end": {"it_is": "a fluoride ion", "its_anions": [{"atom": "F", "its_metals_(and_how_many_O_each_has)": "Ga at 1.97 Å (4 O), In at 2.30 Å (5 O), In at 2.45 Å (5 O)", "Bader_charge_e": -0.8}]}, "end_over_the_start_eV": {"r²SCAN": 0.51, "HSE06": 0.63, "DD-PBE0": 0.71, "HISS": 0.93, "HSE06, relaxed": 0.63}, "barrier_eV": {"r²SCAN": 1.39, "HSE06": 1.53, "DD-PBE0": 1.62, "HISS": 1.88, "HSE06, relaxed": 1.54}, "barrier's_range_across_methods": {"eV": 0.49, "percent_of_their_mean": 31}, "zero-point_change_eV": -0.06, "rates": {"100 °C": {"prefactor_THz": 10.0, "log10_of_the_rate_per_second": {"r²SCAN": -5.8, "HSE06": -7.7, "DD-PBE0": -8.9, "HISS": -12.4, "HSE06, relaxed": -7.8}, "range_in_decades": 6.7}, "250 °C": {"prefactor_THz": 7.7, "log10_of_the_rate_per_second": {"r²SCAN": -0.5, "HSE06": -1.9, "DD-PBE0": -2.7, "HISS": -5.3, "HSE06, relaxed": -2.0}, "range_in_decades": 4.7}, "400 °C": {"prefactor_THz": 6.7, "log10_of_the_rate_per_second": {"r²SCAN": 2.4, "HSE06": 1.3, "DD-PBE0": 0.7, "HISS": -1.3, "HSE06, relaxed": 1.3}, "range_in_decades": 3.7}}}, {"hop": "F moves to another place", "its_move_Å": 2.93, "its_metals": {"kept": "In", "lost": "InZn", "gained": "GaZn"}, "saddles_on_the_way": 1, "film's_change": {"furthest_move": "F by 2.93 Å", "move_over_0.5_Å": "1 F, 4 O and 1 Ga", "bonds_broken": "2 Zn–O", "bonds_made": "1 In–O, 1 Ga–O and 1 Zn–O"}, "saddle": {"its_unstable_mode_moves_most": "F", "its_anions": [{"atom": "F", "its_metals_(and_how_many_O_each_has)": "Ga at 2.14 Å (4 O), In at 2.21 Å (4 O)", "Bader_charge_e": -0.81}], "atoms_within_3.5_Å_of_the_moving_F_xyz": "F 0.00 0.00 0.00; Ga -1.18 -1.28 1.25; In 1.75 1.18 0.68; O -2.43 0.07 0.63; O 0.05 1.82 1.78; O 2.49 -0.21 -0.68; O 0.33 -2.36 1.07; Zn 1.75 -1.97 -0.20; In -1.66 2.04 0.49; O -0.17 -0.34 -2.82; Zn 1.71 0.11 -2.50; O -1.03 -0.71 3.00; O 0.89 -2.87 -1.69; Ga -0.02 0.85 3.38", "imaginary_wavenumber_cm⁻¹": 99}, "end": {"it_is": "a fluoride ion", "its_anions": [{"atom": "F", "its_metals_(and_how_many_O_each_has)": "Ga at 2.06 Å (4 O), Zn at 2.13 Å (4 O), In at 2.18 Å (4 O)", "Bader_charge_e": -0.8}]}, "end_over_the_start_eV": {"r²SCAN": 1.17, "HSE06": 1.19, "DD-PBE0": 1.24, "HISS": 1.41, "HSE06, relaxed": 1.2}, "barrier_eV": {"r²SCAN": 1.54, "HSE06": 1.55, "DD-PBE0": 1.61, "HISS": 1.74, "HSE06, relaxed": 1.56}, "barrier's_range_across_methods": {"eV": 0.2, "percent_of_their_mean": 13}, "zero-point_change_eV": -0.03, "rates": {"100 °C": {"prefactor_THz": 42.0, "log10_of_the_rate_per_second": {"r²SCAN": -7.1, "HSE06": -7.3, "DD-PBE0": -8.1, "HISS": -9.8, "HSE06, relaxed": -7.4}, "range_in_decades": 2.7}, "250 °C": {"prefactor_THz": 38.0, "log10_of_the_rate_per_second": {"r²SCAN": -1.2, "HSE06": -1.3, "DD-PBE0": -1.9, "HISS": -3.1, "HSE06, relaxed": -1.4}, "range_in_decades": 1.9}, "400 °C": {"prefactor_THz": 37.0, "log10_of_the_rate_per_second": {"r²SCAN": 2.1, "HSE06": 2.0, "DD-PBE0": 1.5, "HISS": 0.6, "HSE06, relaxed": 1.9}, "range_in_decades": 1.5}}}], "barriers_of_the_other_hops_that_were_found,_in_r²SCAN_at_the_lower_cutoff_eV": [1.65, 1.78, 1.95, 2.08], "notes": ["r²SCAN's search also met a minimum 0.37 eV under the start, with the defect 5.0 Å away and 2 of the atoms moved by over 0.5 Å."]}], "note_on_the_runs": "A run of rough relaxations has up to four, with the time of all and the steps of the longest.", "run_times": ["rough r²SCAN relaxations of a search, in our DFT code, 6 runs (169 atoms): 162 to 4,155 s each on 4 vCPUs (AMD EPYC, Intel Xeon).", "rough r²SCAN bands, with their saddles and descents, in our DFT code, 27 runs (169 atoms): 414 to 6,374 s each on 4 vCPUs (AMD EPYC, AMD EPYC 9755, Intel Xeon).", "r²SCAN saddle search and single point, in our DFT code, 2 runs (169 atoms): 226 to 276 s each on 8 vCPUs (AMD EPYC, AMD EPYC 9755).", "single points in HSE06, DD-PBE0, HISS, with the search for lower states, in our DFT code, 4 runs (169 atoms): 41 to 46 s each on one H100.", "HSE06 saddle search and single point, in our DFT code, 2 runs (169 atoms): 33 to 53 s each on one H100.", "r²SCAN relaxation and single point, in our DFT code, 2 runs (169 atoms): 247 to 413 s each on 8 vCPUs (AMD EPYC 9755).", "HSE06 relaxation and single point, in our DFT code, 2 runs (169 atoms): 22 to 33 s each on one H100.", "the whole cell's rough r²SCAN force constants, by finite differences, in our DFT code, 3 runs (169 atoms): 224 to 249 s each on one H100."]}